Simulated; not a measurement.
{"series": "Wet etching by water, helped by NH₄⁺, with 3 further water molecules: Si(NH₂)₃ bound to N", "what_changes": "the group that leaves", "about": "These values are gathered from the members' own records, and the series may have further members that aren't given here. A pair of members is compared in the methods that have both. The methods disagree on it if two put it in opposite orders, each by more than any stated margin, and it's otherwise too close to tell if one is within that margin. Signs are counted likewise. A percentage is null where the mean size is within the margin. Agreement between methods doesn't show that they're right.", "quantities": [{"quantity": "the free-energy barrier at 25 °C, in kJ/mol, as the largest rise from the separate reactants, their complex or an intermediate", "methods_and_checks": ["Each cluster is a free molecule, whose name gives the bond that breaks after a dash, or as atoms 1 and 2 of its SMILES, and one step's rate isn't a film's etch rate. The functionals' values are def2-TZVPD single points by PySCF 2.15.1, in SMD water unless another continuum is named, on B3LYP-D4's structures, which a learned potential proposed, and with B3LYP-D4's vibrations. Any CCSD(T) is Psi4 1.11's DLPNO, with MP2's correction to the basis limit and ωB97M-V's solvation. The separate reactants are the cluster alone, and the etchant with its waters, each at 1 mol/L but for water, which is pure. Every method's barrier is along the path whose top is the lowest found by ωB97M-V, though it may start from a minimum beside that path, and every method's highest free energy is on that same path, which needn't be the lowest by the other methods. These calculations missed their check against measurements. ωB97M-V's barriers are 13 kJ/mol (17%) off on average for molecules in water, and order 49 of 53 clearly different pairs rightly, but its differences are about as far off as the measured ones are large. Against films' etch rates it's 27 kJ/mol (30%) off for Si, Ge and their compounds, and 44 (54%) too low for metals' oxides. It orders only 24 of 35 clear pairs of films rightly, and wrongly makes nitride faster than silica in dilute HF, and Ge slower than Si in H₂O₂.", "Water's own path also runs in such a bath, so a barrier above water's doesn't mean that this etchant slows the step."]}, {"quantity": "the path's highest free energy above the separate reactants at 25 °C, in kJ/mol", "methods_and_checks": ["Each cluster is a free molecule, whose name gives the bond that breaks after a dash, or as atoms 1 and 2 of its SMILES, and one step's rate isn't a film's etch rate. The functionals' values are def2-TZVPD single points by PySCF 2.15.1, in SMD water unless another continuum is named, on B3LYP-D4's structures, which a learned potential proposed, and with B3LYP-D4's vibrations. Any CCSD(T) is Psi4 1.11's DLPNO, with MP2's correction to the basis limit and ωB97M-V's solvation. The separate reactants are the cluster alone, and the etchant with its waters, each at 1 mol/L but for water, which is pure. Every method's barrier is along the path whose top is the lowest found by ωB97M-V, though it may start from a minimum beside that path, and every method's highest free energy is on that same path, which needn't be the lowest by the other methods. These calculations missed their check against measurements. ωB97M-V's barriers are 13 kJ/mol (17%) off on average for molecules in water, and order 49 of 53 clearly different pairs rightly, but its differences are about as far off as the measured ones are large. Against films' etch rates it's 27 kJ/mol (30%) off for Si, Ge and their compounds, and 44 (54%) too low for metals' oxides. It orders only 24 of 35 clear pairs of films rightly, and wrongly makes nitride faster than silica in dilute HF, and Ge slower than Si in H₂O₂.", "Water's own path also runs in such a bath, so a barrier above water's doesn't mean that this etchant slows the step."], "members": [{"member": "Si(NH₂)₃–NH₂", "ωB97M-V": 49.8, "PBE0-D3(BJ)": 41.6, "r²SCAN-D4": 36.0, "LC-ωPBE-D3(BJ)": 50.1, "ωB97M-V in C-PCM": 57.8}, {"member": "Si(NH₂)₃–NHSiH₃", "ωB97M-V": 50.4, "PBE0-D3(BJ)": 45.6, "r²SCAN-D4": 39.8, "LC-ωPBE-D3(BJ)": 51.2, "ωB97M-V in C-PCM": 54.9}, {"member": "Si(NH₂)₃–N(SiH₃)₂", "ωB97M-V": 53.1, "PBE0-D3(BJ)": 45.7, "r²SCAN-D4": 41.6, "LC-ωPBE-D3(BJ)": 51.2, "ωB97M-V in C-PCM": 62.3}], "agreement": {"margin": 4.0, "all methods": {"on_each_member's_sign": {"agree": 3, "disagree": 0}, "on_each_pair's_order": {"agree": 0, "disagree": 0, "too_close_to_tell": 3}}, "PBE0-D3(BJ) against ωB97M-V": {"on_each_member's_sign": {"agree": 3, "disagree": 0}, "on_each_pair's_order": {"agree": 0, "disagree": 0, "too_close_to_tell": 3}, "mean_difference": -6.8, "mean_absolute_difference_as_percent_of_the_mean_size": 13.3, "mean_absolute_difference_in_changes_between_members_as_percent_of_their_mean_size": null}, "r²SCAN-D4 against ωB97M-V": {"on_each_member's_sign": {"agree": 3, "disagree": 0}, "on_each_pair's_order": {"agree": 0, "disagree": 0, "too_close_to_tell": 3}, "mean_difference": -12.0, "mean_absolute_difference_as_percent_of_the_mean_size": 23.4, "mean_absolute_difference_in_changes_between_members_as_percent_of_their_mean_size": null}, "LC-ωPBE-D3(BJ) against ωB97M-V": {"on_each_member's_sign": {"agree": 3, "disagree": 0}, "on_each_pair's_order": {"agree": 0, "disagree": 0, "too_close_to_tell": 3}, "mean_difference": -0.267, "mean_absolute_difference_as_percent_of_the_mean_size": 2.0, "mean_absolute_difference_in_changes_between_members_as_percent_of_their_mean_size": null}, "ωB97M-V in C-PCM against ωB97M-V": {"on_each_member's_sign": {"agree": 3, "disagree": 0}, "on_each_pair's_order": {"agree": 0, "disagree": 0, "too_close_to_tell": 3}, "mean_difference": 7.23, "mean_absolute_difference_as_percent_of_the_mean_size": 14.2, "mean_absolute_difference_in_changes_between_members_as_percent_of_their_mean_size": null}}}]}